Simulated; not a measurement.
{"property": "local vibrational modes of a defect", "host": "polar orthorhombic HfO₂", "formula": "HfO2", "defect": "Y on a site of Hf paired with an interstitial H", "symbol": "Y_Hf–H_i", "charge": "+1", "space_group_of_the_host": "Pca2_1", "series": ["Local modes of an interstitial H paired with another defect, in polar orthorhombic HfO₂", "Local modes of Y_Hf–H_i in polar orthorhombic HfO₂, by charge", "Local modes of Y_Hf–H_i(+1) across hosts"], "method": "Every value is calculated by DFT, and not measured, in the plane-wave PAW program VASP 6.6.1, and is in the meta-GGA r²SCAN unless it's under another method's name. The cell has 96 sites, on the lattice of r²SCAN in our DFT code, with one mean-value k-point, a cutoff of 500 eV and the PAW files H_GW, Hf_sv_GW, O_GW_new and Y_sv. Its charge has a uniform background, and its forces no correction for that. Each run began with a rough one in PBEsol, from neutral atoms, whose mismatch in charge can set off a BRMIX warning there. The form and spin that it starts from were the lowest at this charge in HSE06, in a search of many sites, shapes and spins in our DFT code, on an earlier build, in which this charge is stable for some Fermi levels. That leaves out states whose carrier spreads into the host's bands. Such a search misses a lower form in about 4% of cases. r²SCAN relaxed that start, and moved the light atom (H#1) by ±0.02 Å along three axes. The other force constants began as the perfect supercell's in r²SCAN, with guessed springs for new bonds. Those that a local mode needs were then calculated, by further moves along it, until at least 95% of it lay along calculated moves. That analysis is by our own code. To compare methods, the screened hybrid HSE06 and the GGAs PBEsol and RPBE were each set to relax the defect in that cell, and to move it there along the highest of those modes, up to three (only the highest of a degenerate set), allowing for a small change in their shape. All keep that one lattice. Each method's own would change its values. A stretch's anharmonic levels solve Schrödinger's equation on r²SCAN's curve along that mode alone. That leaves out its coupling to bends, rotation and the neighbours' own motion, which matters most for H between two atoms or in a strong hydrogen bond. There is no dispersion term, spin–orbit coupling, temperature or zero-point expansion of the lattice.", "lab_check": "For modes of H, r²SCAN passed a check against 43 measured lines, mostly stretches, in Si, Ge, III–V and II–VI compounds and oxides. Taking the anharmonic fundamental where one is given, it was 3.3% off on average and 12% at worst, and its changes between defects in one host were 15% off, with the right sign in all 61 that were over 3%. Ten of those stretches have only a harmonic value, which was 5% too high on average. With the same anharmonic shifts, HSE06 was about 4% off (mostly too high), PBEsol 6% (mostly too low) and RPBE 3%. Over both H and heavier atoms, 45 isotope shifts were 4.6% off. Most of the measured lines were read in abstracts, reviews and tables, and no mode in a gap of the host's bands was among them.", "known_error": "In 95 defects in oxides, nitrides and other crystals with wide gaps, a cell of about twice this size changed local modes by 0.5% on average and 2.6% at most, but for one that relaxed otherwise. A 2×2×2 k-mesh changed those of about 120 defects by 0.2% on average and 3% at most. Harder PAW files at 950 eV changed 115 defects' modes by 0.5% on average and 7% at most. Moving every atom changed three defects' by at most 0.2%. A mode near a band's edge can count as local in one cell and not in another, and one can be missed if it's weakly localised, above all in a gap, or if it lies mostly on a displaced neighbour. Under 1,000 cm⁻¹ HSE06's values, which come from its forces, are now and then rough. ", "definitions": "A local mode here lies outside the perfect crystal's phonon bands (over 1% above their top, or in a gap and 2.5% clear of them), and has at least 30% of its kinetic energy on the light atoms and their neighbours. The defect's other atoms may have modes of their own, which are given apart, and only where they were calculated and lie over 2% above the bands. The point group is that of the atoms within about 3 Å of the defect, to 0.05 Å. Modes that it makes degenerate are given as one, at their mean, since the cell's shape and its k-points can split them, and can lower the point group too. Wavenumbers are harmonic unless they're called anharmonic, and are for each element's commonest isotope. Whether a mode shows in infrared absorption or Raman scattering isn't calculated. A light atom's force constants and own wavenumbers are with every other atom held, along its three principal axes, and aren't lines of a spectrum. Its quartiles are those of the wavenumbers among which its kinetic energy along that axis is shared once all atoms move. Inside the host's bands these are rough, since they rest mostly on the perfect crystal's force constants, and are no sharp lines. A small v is a vacancy.", "notes": ["In the search this charge was not stable in r²SCAN, so it may not occur in equilibrium.", "PBEsol has no values, as by our test it relaxed to another structure, or put the unpaired electrons elsewhere.", "RPBE has no values, as by our test it relaxed to another structure, or put the unpaired electrons elsewhere."], "structure_in_r²SCAN": {"shape": "One H lies between the sites, with 1 O at 0.97 Å. One Y lies on a 7-fold site of Hf, with 7 O at 2.14 to 2.35 Å and 1 H at 2.76 Å. Those two atoms are 2.76 Å apart.", "point_group": "C1", "atoms_Å": {"H#1": "0.000 0.000 0.000", "O#2": "-0.703 0.544 -0.392", "Hf#3": "0.067 2.407 0.284", "Hf#4": "-0.309 -0.524 -2.348", "Y#5": "-2.704 -0.458 0.301", "O#6": "1.078 -1.359 -0.965", "O#7": "-1.942 0.639 2.236", "O#8": "0.493 1.200 2.086"}, "largest_force_left_eV/Å": 0.005}, "electrons_in_r²SCAN": {"net_spin_μB": 1, "moments_in_the_atoms'_spheres_μB": {"O#7": 0.34, "O#8": 0.33}, "least_gap_within_one_spin_at_the_k_point_eV": 0.33, "energies_of_other_net_spins_above_it_unrelaxed_eV": {"3 μB": 5.09}}, "top_of_the_host's_phonon_bands_in_r²SCAN": "786 cm⁻¹, from the force constants of a perfect cell of 144 sites. Those lack the long-range field of the longest longitudinal optical waves, which may lie higher, or in a gap. Without that field a gap among the optical bands can also close, and a mode in it then isn't listed.", "local_modes": [{"r²SCAN_wavenumber_cm⁻¹": 3605, "degeneracy": 1, "lies": "358% above the host's phonon bands", "motion": "It mainly stretches O#2–H#1.", "shares_of_its_kinetic_energy": {"H#1": 0.94, "O#2": 0.06}, "moves_for_a_longest_of_1": {"H#1": "0.72 -0.56 0.42", "O#2": "-0.04 0.03 -0.02"}, "changes_of_bonds_with_those_moves": {"H#1–O#2": 1.06, "H#1–Hf#3": 0.49, "H#1–Hf#4": 0.38}, "isotopes_in_r²SCAN": [{"change": "D in place of H at H#1", "wavenumber_cm⁻¹": 2621, "shift_cm⁻¹": -984.8, "ratio_of_H's_to_D's": 1.376}, {"change": "¹⁸O in place of ¹⁶O at O#2", "wavenumber_cm⁻¹": 3594, "shift_cm⁻¹": -11.1}], "anharmonic_in_r²SCAN": {"fundamental_cm⁻¹": 3426, "change_from_the_harmonic_%": -5.0, "first_overtone_cm⁻¹": 6664, "fundamental_with_D_cm⁻¹": 2527, "ratio_of_H's_to_D's": 1.356, "change_in_O#2–H#1_in_Å_and_energy_in_eV": ["-0.253 2.916", "-0.126 0.498", "0.000 0.000", "0.126 0.271", "0.253 0.827", "0.379 1.438", "0.506 1.998"]}, "by_method_cm⁻¹": {"r²SCAN": 3605, "HSE06": 3673}, "methods'_range_as_%_of_their_mean": 1.9}, {"r²SCAN_wavenumber_cm⁻¹": 965, "degeneracy": 1, "lies": "23% above the host's phonon bands", "motion": "H#1 moves across its bond to O#2: a bend, or wag.", "shares_of_its_kinetic_energy": {"H#1": 0.93, "O#2": 0.04}, "moves_for_a_longest_of_1": {"H#1": "-0.34 -0.80 -0.49", "O#2": "0.02 0.04 0.02"}, "changes_of_bonds_with_those_moves": {"H#1–Hf#3": 0.87, "H#1–Hf#4": -0.69}, "isotopes_in_r²SCAN": [{"change": "D in place of H at H#1", "no_value": "It then mixes with other modes, or no longer counts as local."}, {"change": "¹⁸O in place of ¹⁶O at O#2", "wavenumber_cm⁻¹": 963, "shift_cm⁻¹": -2.1}], "by_method_cm⁻¹": {"r²SCAN": 965, "HSE06": 980}, "methods'_range_as_%_of_their_mean": 1.5}], "light_atoms_in_r²SCAN": [{"atom": "H#1", "neighbours_Å": {"O#2": 0.972, "Hf#3": 2.425, "Hf#4": 2.426}, "nearest_N_O_or_F_that_it_faces": "O#6, at 1.98 Å from it and 2.67 Å from O#2, with an angle of 125° at the H", "principal_axes": [{"axis": "-0.72 0.56 -0.42", "force_constant_eV/Å²": 45.5, "own_wavenumber_cm⁻¹": 3505, "quartiles_cm⁻¹": [3610, 3610, 3610]}, {"axis": "0.34 0.80 0.49", "force_constant_eV/Å²": 3.29, "own_wavenumber_cm⁻¹": 943, "quartiles_cm⁻¹": [960, 960, 960]}, {"axis": "0.61 0.20 -0.77", "force_constant_eV/Å²": 1.83, "own_wavenumber_cm⁻¹": 702, "quartiles_cm⁻¹": [700, 740, 750]}], "harmonic_zero_point_energy_saved_by_D_meV": 91}], "bonds_by_method_Å": {"H#1–O#2": {"r²SCAN": 0.972, "HSE06": 0.968}, "H#1···O#6": {"r²SCAN": 1.984, "HSE06": 1.987}}, "host_crystal": {"primitive_cell_Å": ["0.0000 5.0301 0.0000", "0.0000 0.0000 5.0588", "5.2461 0.0000 0.0000"], "supercell_matrices": {"96 sites": [[0, 0, 2], [1, 2, 0], [-2, 0, 1]]}}, "run_times": ["r²SCAN relaxation, force constants and local modes, in VASP, in the small cell (97 atoms): 5,518 s on 32 vCPUs (Intel Xeon).", "HSE06 relaxation and displacements, in VASP, in the small cell (97 atoms): 7,677 s on 32 vCPUs (AMD EPYC).", "PBEsol relaxation and displacements, in VASP, in the small cell (97 atoms): 1,423 s on 32 vCPUs (Intel Xeon).", "RPBE relaxation and displacements, in VASP, in the small cell (97 atoms): 1,848 s on 32 vCPUs (Intel Xeon).", "r²SCAN single point at another spin, in VASP, in the small cell (97 atoms): 301 s on 32 vCPUs (Intel Xeon)."]}